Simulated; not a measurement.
{"property": "ideal shear strength", "host": "CeO2", "host_structure": "fluorite-type", "load": "shear on (1 1 1) along [1 1 -2]", "series": ["Ideal strengths of fluorite-type CeO2", "The ideal strength of fluorite-type crystals in shear on (1 1 1) along [1 1 -2]"], "definition": "The crystal's (1 1 1) planes, whose normal is z, are sheared evenly towards [1 1 -2], which is x, with its atoms and the other five stresses relaxed. The ideal strength is the first peak of the true stress against the engineering strain, along a path that keeps the cell's periodicity and the symmetry that the load leaves. It is an upper bound for a crystal with no defects, and real ones usually fail far below it.", "method": "r²SCAN, PBEsol and RPBE each relaxed the crystal and followed its own path, in VASP 6.6.1 (a patched build), in a cell of 3 atoms with 512 k-points and Gaussian smearing of 0.07 eV. All values are from plane waves to 600 eV and the PAW datasets Ce_GW and O_GW_new. Stresses were corrected for the basis's Pulay stress. An optimiser of ours relaxed whatever the load's symmetry leaves free, until what was left should change the stress by about 1% or 0.02 GPa, though a point, even the peak, can be some 6% high where the crystal is about to give way. The highest point was then nudged, within that symmetry, and relaxed again more tightly. A fall of under 2% or 0.03 GPa isn't counted as a peak. The peak is the highest calculated point, so its strain can be off by half a step, and its stress can be about 2% low. HSE06 is a single point at r²SCAN's peak, on 125 k-points. Its stress is the slope of its energy along that path, with r²SCAN's change to the finer mesh added, so it only estimates its own peak. The runs had no spin. r²SCAN's path was tested near its highest stress, and further back if it was unstable there. The test took the phonons by finite displacements (Phonopy), at the 8 wavevectors of a supercell of 24 atoms with 24 k-points, and long waves in every direction from the elastic constants under that stress. It misses instabilities at other wavevectors, and any that has healed by that strain. Wavevectors are in the conventional cell's reciprocal vectors. Gaps are those on the k-mesh. There is no spin–orbit coupling, zero-point motion or temperature.", "known_errors": "On the cases calculated so far, the main method missed its check against published measurements, most of them taken from abstracts or at second hand: a crystal's lowest limit in shear differed from the stress at an indenter's first pop-in by 38% (1.9 GPa) at the median of 22 crystals, and was the higher in 12, and the order was right in 83% of the pairs whose measurements differ by over 30%. In a sample of cases, a finer k-mesh with less smearing moved most peaks by under 1%, but several metals' by up to 7%. Where a curve pauses, the mesh can also decide whether that pause counts as the first peak, and so change the value severalfold. Single points in a second code, our DFT code, on the same structures gave most peak stresses within 2%, and all over 1 GPa within 6%. Where PBEsol's peak was estimated in the same way as HSE06's, as a test, it missed that functional's own by 1% at the median, but by over 10% in a few cases.", "peak_stress_GPa": {"r2SCAN": 16.5, "PBEsol": 16.8, "RPBE": 9.96, "HSE06": 16.4}, "agreement": "The methods span 6.84 GPa, or 46% of their mean size.", "strain_at_the_peak_percent": {"r2SCAN": 28.0, "PBEsol": 28.0, "RPBE": 21.0}, "how_the_path_ends": {"r2SCAN, PBEsol and RPBE": "The stress passes through a smooth peak."}, "earlier_instability": "In r²SCAN the path becomes unstable at about 17.6% strain and 12.7 GPa, which is 77% of its highest stress, by a soft phonon at q = (1, 0, 0). Beyond that the crystal would leave this path. It may fail there, or turn into a less symmetric form that carries more, which wasn't followed.", "peak_stress_over_modulus_under_this_load_r2SCAN": 0.186, "unstrained_crystal": {"space_group": "Fm-3m (225)", "conventional_cell_to_which_the_indices_refer": {"r2SCAN": {"a_ang": 5.44}, "PBEsol": {"a_ang": 5.401}, "RPBE": {"a_ang": 5.509}}, "modulus_under_this_load_from_the_elastic_constants_r2SCAN_GPa": 89, "the_same_from_a_parabola_through_the_path's_first_three_points_r2SCAN_GPa": 89, "structure_r2SCAN": {"cell_ang": [[-1.11, 1.923, 3.141], [-1.11, -1.923, 3.141], [2.221, 0.0, 3.141]], "atoms_ang": ["Ce 0.000 0.000 0.000", "O 0.000 0.000 2.356", "O 0.000 0.000 7.067"]}}, "path_r2SCAN": {"columns": ["strain_percent", "stress_GPa", "energy_meV_per_atom", "volume_change_percent", "strain_along_z_percent", "the_Ce–O_bond_that_stretches_most_ang", "gap_eV"], "rows": ["0.0 | 0.0 | 0.0 | 0.0 | 0.0 | 2.356 | 2.16", "1.4 | 1.23 | 0.7 | 0.0 | 0.0 | 2.371 | 2.14", "3.5 | 3.03 | 4.4 | 0.1 | 0.1 | 2.394 | 2.11", "7.0 | 5.85 | 17.4 | 0.3 | 0.6 | 2.433 | 2.06", "10.5 | 8.41 | 38.0 | 0.7 | 1.2 | 2.473 | 2.02", "14.0 | 10.7 | 65.3 | 1.2 | 2.0 | 2.514 | 1.99", "17.5 | 12.6 | 98.3 | 1.9 | 2.8 | 2.558 | 1.95", "21.0 | 14.3 | 136.1 | 2.7 | 3.6 | 2.605 | 1.92", "24.5 | 15.8 | 177.5 | 3.7 | 4.3 | 2.659 | 1.87", "28.0 | 16.5 | 219.9 | 5.0 | 4.8 | 2.732 | 1.85", "31.5 | 16.2 | 259.2 | 6.8 | 4.6 | 2.838 | 1.86", "35.0 | 13.4 | 285.3 | 10.0 | 3.2 | 3.019 | 1.95"]}, "tests_of_stability_r2SCAN": {"columns": ["strain_percent", "lowest_phonon", "stiffness_of_the_softest_long_wave_GPa"], "rows": ["17.5 | 0.39 THz at q = (1, 0, 0) | 29.8", "21.0 | 2.06i THz at q = (1, 0, 0) | 19.4", "24.5 | 2.99i THz at q = (1, 0, 0) | 6.2", "28.0 | 3.73i THz at q = (0, 0, 1) | -11.8"]}, "path_PBEsol_strain_percent_and_stress_GPa": "0.0 0.0; 1.4 1.27; 3.5 3.1; 7.0 5.99; 10.5 8.6; 14.0 10.9; 17.5 12.9; 21.0 14.7; 24.5 16.1; 28.0 16.8; 31.5 16.2", "path_RPBE_strain_percent_and_stress_GPa": "0.0 0.0; 1.4 0.97; 3.5 2.4; 7.0 4.57; 10.5 6.46; 14.0 8.03; 17.5 9.26; 21.0 9.96; 24.5 9.76; 28.0 7.52", "at_the_highest_stress_r2SCAN": {"space_group": "C2/m (12)", "stresses_xx_yy_zz_yz_xz_xy_GPa_tension_positive": [0.0, 0.0, 0.0, 0.0, 16.5, 0.0], "bonds_in_the_cell_with_their_lengths_unstrained_and_here_ang": ["2 Ce–O: 2.36 to 2.73", "2 O–O: 2.72 to 3.00", "2 Ce–O: 2.36 to 2.51", "2 O–O: 2.72 to 2.87", "1 O–O: 2.72 to 2.58", "4 Ce–O: 2.36 to 2.23", "1 O–O: 2.72 to 2.48"], "structure": {"cell_ang": [[-0.301, 1.814, 3.291], [-0.301, -1.814, 3.291], [3.239, 0.0, 3.291]], "atoms_ang": ["Ce 0.000 0.000 0.000", "O 0.650 0.000 2.419", "O 1.988 0.000 7.453"]}}, "gaps_there_on_HSE06's_mesh_eV": {"HSE06": 3.23, "r2SCAN": 1.85}, "run_times": ["r²SCAN relaxation of the crystal, in VASP (3 atoms): 146 s on 16 vCPUs (AMD EPYC).", "r²SCAN relaxations along the path, in VASP (3 atoms): 981 s on 16 vCPUs (AMD EPYC).", "HSE06 single point at the peak, in VASP (3 atoms): 542 s on 32 vCPUs (AMD EPYC).", "r²SCAN single point at the peak, in VASP (3 atoms): 42 s on 16 vCPUs (AMD EPYC).", "r²SCAN phonons and stiffness of the unstrained crystal, in VASP (24 atoms): 710 s on 32 vCPUs (AMD EPYC).", "r²SCAN phonons and stiffness of the strained crystal, in VASP, 4 runs (24 atoms): 1,324 to 2,274 s each on 32 vCPUs (AMD EPYC).", "PBEsol relaxation of the crystal, in VASP (3 atoms): 25 s on 16 vCPUs (AMD EPYC).", "PBEsol relaxations along the path, in VASP (3 atoms): 270 s on 16 vCPUs (Intel Xeon).", "RPBE relaxation of the crystal, in VASP (3 atoms): 27 s on 16 vCPUs (AMD EPYC).", "RPBE relaxations along the path, in VASP (3 atoms): 317 s on 16 vCPUs (Intel Xeon)."]}